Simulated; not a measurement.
{"formula": "Ba3Rh2MoO9", "space_group": "P6_3/mmc", "property": "elastic stiffness", "method": {"name": "r²SCAN, from the stresses under strains of about 1% with the atoms relaxed, at 0 K", "program": "dft", "known_error": "In our tests of r²SCAN on semiconductors and insulators without moments, the bulk modulus was typically 6% from the measured one (167 crystals), and the shear modulus 4%, mostly too high (57)."}, "notes": ["The constants are the independent ones, in Voigt's notation, with x along a and y in the plane of a and b.", "The first three moduli are a polycrystal's, as Hill's means of Reuss's and Voigt's bounds, and they give the sound speeds and the Debye temperature. The hydrostatic bulk modulus is a single crystal's, in the limit of zero pressure. The minimum conductivity is Cahill's estimate of what vibrations alone would carry in the same solid fully disordered, at high temperature, and isn't the crystal's.", "An elastically stable crystal can still have unstable vibrations.", "The remaining notes are on the crystal's structure and ground state.", "In our tests on compounds of Rh, Ir, Pd, Pt or Au with oxygen or a halogen, the gap in r²SCAN was typically 30 to 50% narrower than HSE06's, which may itself be too wide."], "values": {"bulk_modulus_GPa": 144, "shear_modulus_GPa": 62.5, "young_modulus_GPa": 164, "poisson_ratio": 0.31, "elastically_stable": true, "elastic_constants_GPa": {"C11": 234, "C12": 93.8, "C13": 99.0, "C33": 250, "C44": 51.9}, "density_g_per_cm3": 7.03, "hydrostatic_bulk_modulus_GPa": 144, "bulk_modulus_bounds_GPa": [144, 145], "shear_modulus_bounds_GPa": [61.7, 63.2], "universal_anisotropy_index": 0.12, "bulk_over_shear_modulus": 2.31, "young_moduli_along_x_y_z_GPa": [179, 179, 190], "linear_compressibilities_along_x_y_z_per_TPa": [2.42, 2.42, 2.08], "longitudinal_sound_speed_km_per_s": 5.69, "transverse_sound_speed_km_per_s": 2.98, "mean_sound_speed_km_per_s": 3.33, "debye_temperature_K": 417, "minimum_lattice_thermal_conductivity_W_per_m_K": 1.1}, "structure": {"cell": {"a": 5.721, "c": 14.302}, "sites": [["Ba", "2b", 0, 0, 0.25], ["Ba", "4f", "1/3", "2/3", 0.0971], ["Rh", "4f", "1/3", "2/3", 0.6561], ["Mo", "2a", 0, 0, 0], ["O", "6h", 0.515, 0.03, 0.25], ["O", "12k", 0.1592, 0.3184, 0.5768]], "relaxed_in": "r²SCAN", "starting_structure": "a guess, made by putting other elements into another crystal's structure, and relaxing or resizing it with learned potentials"}, "ground_state": {"method": "r²SCAN", "program": "dft", "energy_above_hull_meV_per_atom": 0, "magnetic_order": "none"}, "run_times": {"this_property": ["r²SCAN relaxation in a fixed cell for the elastic constants, 5 runs (30 atoms, 50 k-points): from 11 s (1 step) to 27 s (5 steps) on 16 vCPUs (AMD EPYC), summing to 1.7 min."]}}